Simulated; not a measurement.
{"formula": "Au3SiP7", "space_group": "P2_1/m", "property": "Bader charges", "method": {"name": "r²SCAN, with Bader's analysis of the density", "program": "our DFT code", "known_error": "In our tests on over 100 crystals, our DFT code's and VASP's mean charges of an element differed by 0.01 e in the median, and by about 0.3 e at most, in perchlorates, where our DFT code's match a calculation with all the electrons."}, "notes": ["Sites are numbered by element in the order of the structure's list, and are given only where an element's atoms differ by 0.05 e or more.", "A Bader charge is not an oxidation state: in a salt it's usually smaller, and in an alloy it also counts how the atoms share the space.", "Our own script averages the atoms' charges, and gives any maximum of the density on a bond between two like atoms of a non-metal or metalloid to those atoms.", "Electrons between the atoms, as in an electride, count as an atom's unless the density has a maximum there.", "The values leave out spin–orbit coupling."], "caution": "The crystal's structure or ground state is in some doubt; see the notes after the results.", "values": {"mean_charges_e": {"Au": -0.2, "Si": 1.26, "P": -0.09}, "charges_of_unlike_sites_e": {"P1": -0.25, "P2": 0.01, "P3": -0.28, "P4": 0.06}, "mean_basin_volumes_Å3": {"Au": 21.4, "Si": 11.5, "P": 17.8}}, "structure": {"cell": {"a": 6.201, "b": 10.879, "c": 6.236, "beta": 107.98}, "sites": [["Au", "2e", 0.0644, 0.25, 0.2916], ["Au", "4f", 0.3133, 0.6134, 0.7011], ["Si", "2e", 0.6973, 0.25, 0.9566], ["P", "2e", 0.2985, 0.25, 0.7185], ["P", "4f", 0.1678, 0.08, 0.8254], ["P", "4f", 0.2042, 0.6005, 0.2833], ["P", "4f", 0.2841, 0.0856, 0.1935]], "relaxed_in": "r²SCAN", "starting_structure": "a guess, made by putting other elements into another crystal's structure, and relaxing or resizing it with learned potentials"}, "ground_state": {"method": "r²SCAN", "program": "our DFT code", "energy_above_hull_meV_per_atom": 31, "magnetic_order": "none"}, "notes_on_the_results": {"notes": ["The remaining notes are on the crystal's structure and ground state.", "The ground state's bands, in r²SCAN, touch or overlap only slightly, and that functional can close a real gap."]}, "run_times": {"this_property": ["Our DFT code, r²SCAN single point with Bader charges (22 atoms, 256 k-points): 35 s on 16 vCPUs (AMD EPYC)."]}}